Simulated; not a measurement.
{"formula": "RaSr3Cl8", "space_group": "I4/mmm", "property": "effective masses", "method": {"name": "r²SCAN+rVV10 without spin–orbit coupling or phonons, as the bare bands' conductivity masses, averaged over each edge's carriers at 300 K", "program": "The DFT code and BoltzTraP2 26.3.1", "known_error": "In our tests against HSE06 with spin–orbit coupling, r²SCAN's mean masses were 8% off for the electrons of 12 semiconductors and 13% off for the holes of nine, which were mostly too light."}, "notes": ["A carrier's mass is the harmonic mean over directions.", "The distance to the next band is the least at one k-point, among the states within 0.1 eV of the edge.", "The remaining notes are on the crystal's structure and ground state.", "Nearly all the compounds of Ra from which the hull is built are copies of like elements' compounds, so a missing competing phase is likelier than usual.", "The gap of a halide in r²SCAN+rVV10 is typically 25 to 35% too narrow, by our tests."], "structure": {"cell": {"a": 7.093, "c": 14.165}, "sites": [["Ra", "2a", 0, 0, 0], ["Sr", "2b", 0, 0, 0.5], ["Sr", "4d", 0, 0.5, 0.25], ["Cl", "16m", 0.2414, 0.2414, 0.371]], "relaxed_in": "r²SCAN+rVV10", "starting_structure": "a guess, made by putting other elements into another crystal's structure, with its cell estimated from like compounds, by learned potentials and a fit to DFT's volumes"}, "values": {"electron_mass_mₑ": 0.48, "electron_masses_by_direction_mₑ": {"in the ab plane": 0.48, "along c": 0.49}, "electron_density_of_states_mass_mₑ": 0.48, "effective_density_of_conduction_states_at_300_K_per_cm3": 8.3e+18, "conduction_bottom_at": "Γ", "distance_to_the_next_conduction_band_eV": 0.25, "hole_mass_mₑ": 1.3, "hole_masses_by_direction_mₑ": {"in the ab plane": 1.4, "along c": 1.3}, "hole_density_of_states_mass_mₑ": 3.9, "effective_density_of_valence_states_at_300_K_per_cm3": 1.9e+20, "valence_top_at": "Γ", "distance_to_the_next_valence_band_eV": 0.0}, "ground_state": {"method": "r²SCAN+rVV10", "program": "dft", "energy_above_hull_meV_per_atom": 25, "magnetic_order": "none"}, "run_times": {"this_property": ["r²SCAN+rVV10 single point with band energies (12 atoms, 32 k-points, bands at 20 k-points): 37 s on 4 vCPUs (Intel Xeon).", "r²SCAN+rVV10 single point with band energies, 5 runs (12 atoms, 32 k-points): from 36 s (bands at 251 k-points) to 53 s (bands at 320 k-points) on 16 vCPUs (Intel Xeon), summing to 3.8 min.", "BoltzTraP2, band interpolation and Boltzmann transport (12 atoms, 12 bands, 560 irreducible k-points): 12 s on 4 vCPUs (AMD EPYC).", "Together these used 63 vCPU-minutes."]}}